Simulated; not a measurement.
{"formula": "Bi2IrO6", "space_group": "Pc", "property": "plasma frequency and Fermi velocity", "method": {"name": "r²SCAN", "program": "The DFT code and BoltzTraP2 26.3.1", "known_error": "In our tests on 28 metals, its plasma frequencies missed the measured ones by 13% in the median and were mostly too high, most of all in the magnets Fe and FeSn, at 1.7 and 2.6 times the measured."}, "notes": ["BoltzTraP2 interpolated the bands from 1190 irreducible k-points. The sums over the Fermi surface are at 300 K, without spin–orbit coupling. The plasma frequency is Drude's, unscreened. All electrons are taken to have one mean free path λ, which isn't calculated. Correlations that make electrons heavier are left out.", "These are the figures of the magnetic order that is given, and can change much with that order.", "The remaining notes are on the crystal's structure and ground state.", "Without a U, r²SCAN can turn an insulating oxide or halide with moments into a metal.", "The magnetic orders were compared without spin–orbit coupling, which is strong on Ir, and can change which is lowest.", "r²SCAN can give a metal moments that are too large, or that the real one lacks, and can choose the wrong order."], "caution": "Some of these results are doubtful; see the notes after them.", "values": {"plasma_frequency_eV": 0.37, "rms_fermi_velocity_1e5_m_per_s": 1.12, "resistivity_times_mean_free_path_1e-16_ohm_m2": 428, "lowest_plasma_frequency_eV": 0.18, "highest_plasma_frequency_eV": 0.45, "resistivity_times_mean_free_path_along_best_axis_1e-16_ohm_m2": 296, "resistivity_times_mean_free_path_along_worst_axis_1e-16_ohm_m2": null}, "structure": {"cell": {"a": 8.784, "b": 5.273, "c": 5.274, "beta": 106.89}, "sites": [["Bi", "2a", 0, 0.2373, 0], ["Bi", "2a", 0.3156, 0.2637, 0.6533], ["Ir", "2a", 0.6539, 0.2494, 0.2641], ["O", "2a", 0.1525, 0.0076, 0.8086], ["O", "2a", 0.1591, 0.4916, 0.3128], ["O", "2a", 0.4325, 0.3274, 0.143], ["O", "2a", 0.602, 0.0487, 0.5361], ["O", "2a", 0.6998, 0.4483, 0.9862], ["O", "2a", 0.8739, 0.1716, 0.3785]], "relaxed_in": "r²SCAN", "starting_structure": "a guess, made by putting other elements into another crystal's structure, and relaxing or resizing it with learned potentials"}, "ground_state": {"method": "r²SCAN", "program": "dft", "energy_above_hull_meV_per_atom": 16, "magnetic_order": "antiferromagnetic"}, "notes_on_the_results": {"notes": ["The plasma frequency is 0.45 eV along b, 0.42 along c and 0.18 normal to the bc plane, with a root mean square of 0.37.", "The resistivity times λ is 296 × 10⁻¹⁶ Ω m² along b, 343 along c and 1400 normal to the bc plane, with a harmonic mean of 428. A product of over 999 isn't given as a value, since it is only rough, and the k-mesh's noise can make it far too low.", "A plasma frequency under 0.2 eV may be mostly the k-mesh's noise.", "In this method it has few carriers, whose number rests on a slight overlap of the bands, so these figures are only rough.", "The remaining notes are on the crystal's structure and ground state.", "Learned potentials relaxed some other structures of this formula and put them higher, and DFT didn't calculate them, so one may still be lower.", "Spin–orbit coupling takes the ground state's density of states at the Fermi level from 0.07 to 0.17 per eV per atom."]}, "run_times": {"this_property": ["r²SCAN single point with band energies, 6 runs (18 atoms, 400 k-points, spin-polarised): from 2.2 min (bands at 163 k-points) to 7.3 min (bands at 595 k-points) on 16 vCPUs (AMD EPYC), summing to 22 min.", "BoltzTraP2, band interpolation and Boltzmann transport, 3 runs (18 atoms, 10 bands): from 5 s (163 irreducible k-points) to 7 s (1,190 irreducible k-points) on 4 vCPUs (Intel Xeon), summing to 18 s.", "Together these used 5.8 vCPU-hours."]}}